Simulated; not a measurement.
{"formula": "Ac3Ru2O10", "space_group": "C2/m", "property": "Bader charges", "method": {"name": "r²SCAN, with Bader's analysis of the density", "program": "our DFT code", "known_error": "In our tests on over 100 crystals, our DFT code's and VASP's mean charges of an element differed by 0.01 e in the median, and by about 0.3 e at most, in perchlorates, where our DFT code's match a calculation with all the electrons."}, "notes": ["Sites are numbered by element in the order of the structure's list, and are given only where an element's atoms differ by 0.05 e or more.", "A Bader charge is not an oxidation state: in a salt it's usually smaller, and in an alloy it also counts how the atoms share the space.", "Our own script averages the atoms' charges, and gives any maximum of the density on a bond between two like atoms of a non-metal or metalloid to those atoms.", "Electrons between the atoms, as in an electride, count as an atom's unless the density has a maximum there.", "The values leave out spin–orbit coupling.", "The remaining notes are on the crystal's structure and ground state.", "Without a U, r²SCAN can turn an insulating oxide or halide with moments into a metal.", "The magnetic orders were compared without spin–orbit coupling, which is strong on Ru, and can change which is lowest.", "r²SCAN can give a metal moments that are too large, or that the real one lacks, and can choose the wrong order."], "structure": {"cell": {"a": 8.045, "b": 8.129, "c": 7.144, "beta": 115.66}, "sites": [["Ac", "2a", 0, 0, 0], ["Ac", "4h", 0, 0.2565, 0.5], ["Ru", "4i", 0.3622, 0, 0.8187], ["O", "4i", 0.0984, 0, 0.7185], ["O", "4i", 0.317, 0, 0.5269], ["O", "4i", 0.3649, 0, 0.096], ["O", "8j", 0.1389, 0.268, 0.211]], "relaxed_in": "r²SCAN", "starting_structure": "a guess, made by putting other elements into another crystal's structure, and relaxing or resizing it with learned potentials"}, "values": {"mean_charges_e": {"Ac": 2.35, "Ru": 2.08, "O": -1.12}, "charges_of_unlike_sites_e": {"Ac1": 2.39, "Ac2": 2.33, "O1": -1.2, "O2": -1.18, "O3": -1.02, "O4": -1.1}, "mean_basin_volumes_Å3": {"Ac": 20.6, "Ru": 9.4, "O": 13.0}}, "ground_state": {"method": "r²SCAN", "program": "our DFT code", "energy_above_hull_meV_per_atom": 0, "magnetic_order": "antiferromagnetic"}, "run_times": {"this_property": ["Our DFT code, r²SCAN single point with Bader charges (30 atoms, 216 k-points, spin-polarised): 88 s on 16 vCPUs (AMD EPYC)."]}}